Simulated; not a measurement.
{"formula": "FrCm(SO4)2", "space_group": "P-3", "property": "Bader charges", "method": {"name": "r²SCAN, with Bader's analysis of the density", "program": "our DFT code", "known_error": "In our tests on over 100 crystals, our DFT code's and VASP's mean charges of an element differed by 0.01 e in the median, and by about 0.3 e at most, in perchlorates, where our DFT code's match a calculation with all the electrons."}, "notes": ["A Bader charge is not an oxidation state: in a salt it's usually smaller, and in an alloy it also counts how the atoms share the space.", "Our own script averages the atoms' charges, and gives any maximum of the density on a bond between two like atoms of a non-metal or metalloid to those atoms.", "The values leave out spin–orbit coupling.", "The remaining notes are on the crystal's structure and ground state.", "Nearly all the compounds of Cm and Fr from which the hull is built are copies of like elements' compounds, so a missing competing phase is likelier than usual.", "The gap in r²SCAN is typically 20 to 30% too narrow, by our tests.", "With spin–orbit coupling a gap in r²SCAN is usually too narrow, so it needn't be nearer the real one than the gap without.", "r²SCAN can choose the wrong magnetic order, or give one to a crystal that really has none."], "caution": "The crystal's structure or ground state is in some doubt; see the notes after the results.", "structure": {"cell": {"a": 5.395, "c": 9.021}, "sites": [["Fr", "1a", 0, 0, 0], ["Cm", "1b", 0, 0, 0.5], ["S", "2d", "1/3", "2/3", 0.2839], ["O", "2d", "1/3", "2/3", 0.1231], ["O", "6g", 0.109, 0.3844, 0.3424]], "relaxed_in": "r²SCAN", "starting_structure": "a guess, made by putting other elements into another crystal's structure, with its cell estimated from like compounds, by learned potentials and a fit to DFT's volumes"}, "values": {"mean_charges_e": {"Fr": 0.95, "Cm": 2.32, "S": 4.1, "O": -1.43}, "mean_basin_volumes_Å3": {"Fr": 41.7, "Cm": 18.1, "S": 3.6, "O": 18.0}}, "ground_state": {"method": "r²SCAN", "program": "our DFT code", "energy_above_hull_meV_per_atom": 8, "magnetic_order": "antiferromagnetic", "kind_of_order_is_decided_in_this_method": false}, "notes_on_the_results": {"notes": ["The basins leave out 7% of the cell, where the density is under 0.001 electrons per bohr³.", "The remaining notes are on the crystal's structure and ground state.", "The magnetic order is undecided, since the lowest states are too close to rank with confidence."]}, "run_times": {"this_property": ["Our DFT code, r²SCAN single point with Bader charges (24 atoms, 96 k-points, spin-polarised): 1.8 min on 16 vCPUs (Intel Xeon)."]}}